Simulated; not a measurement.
{"formula": "Ba4Ti3O10", "space_group": "I4/mmm", "property": "phonon spectrum", "method": {"name": "harmonic phonons by finite displacements in r²SCAN", "program": "Our DFT code for the forces and phonopy 4.13 for the interpolation, with our own scripts for the force constants and sums", "known_error": "In our tests of r²SCAN, 11 of 136 crystals with a measured structure had an imaginary mode, and in 7 crystals whose lowest mode was at 20i to 73i cm⁻¹, VASP's lay within 9 cm⁻¹ of it."}, "notes": ["The force constants are from frozen waves at 10 distinct wavevectors, on a superlattice that is at least 11 Å across.", "The LO–TO splitting is from Born charges and ε∞ found by perturbation theory in our DFT code with r²SCAN.", "The optical frequencies at Γ are without the shift of the longitudinal modes.", "The zone's boundary is listed only where a wave doubles the cell.", "The dispersion's lines are in the reciprocal axes of the conventional cell, and run from Γ up to the wave that doubles the primitive cell. At ζ = 0 the longitudinal modes have their shift for that direction.", "A negative frequency is an imaginary one.", "Wavevectors q are in the reciprocal axes of the conventional cell.", "The remaining notes are on the crystal's structure and ground state.", "The gap in r²SCAN is typically 20 to 30% too narrow, by our tests."], "caution": "Some of these results are doubtful; see the notes after them.", "values": {"has_imaginary_modes": true, "most_imaginary_frequency_cm-1": -203, "most_imaginary_at": "Γ", "highest_frequency_cm-1": 738, "optical_frequencies_at_gamma_cm-1": [-203, -203, -155, -155, -153, -153, 67, 67, 87, 87, 107, 107, 108, 114, 154, 174, 174, 175, 175, 181, 195, 195, 215, 229, 269, 269, 278, 278, 278, 308, 308, 312, 327, 332, 332, 338, 450, 450, 461, 464, 464, 466, 472, 472, 510, 592, 631, 643], "highest_longitudinal_frequency_at_gamma_cm-1": 652, "frequencies_at_zone_boundary_cm-1": {"q = (0, 0, 1)": [-203, -203, -155, -155, -154, -154, 29, 29, 52, 52, 58, 77, 95, 95, 105, 105, 139, 151, 173, 173, 177, 177, 184, 194, 194, 225, 255, 270, 270, 276, 276, 308, 308, 312, 327, 332, 332, 338, 450, 450, 451, 465, 465, 472, 472, 480, 502, 598, 618, 646, 651], "q = (1/2, 0, 1/2)": [-178, -130, -129, -43, 95, 95, 95, 102, 108, 108, 109, 110, 111, 112, 152, 184, 200, 208, 210, 221, 223, 234, 257, 271, 273, 278, 288, 294, 321, 323, 340, 345, 348, 355, 384, 391, 412, 418, 421, 425, 434, 435, 436, 441, 476, 491, 514, 530, 663, 682, 697], "q = (1/2, 1/2, 0)": [51, 103, 106, 112, 112, 115, 120, 121, 127, 129, 130, 133, 134, 184, 194, 196, 196, 202, 210, 212, 236, 242, 246, 273, 275, 336, 357, 361, 366, 377, 377, 392, 392, 395, 398, 416, 416, 417, 417, 419, 422, 437, 437, 443, 443, 446, 463, 475, 718, 730, 738]}, "dispersion_cm-1": {"(ζ, 0, 0)": {"ζ = 0": [-203, -175, -155, -155, -153, 0, 0, 0, 67, 67, 87, 87, 107, 107, 108, 114, 154, 165, 174, 175, 175, 181, 195, 195, 215, 229, 269, 269, 278, 278, 278, 308, 308, 312, 327, 331, 331, 338, 450, 450, 461, 462, 464, 464, 466, 472, 510, 592, 631, 632, 643], "ζ = 1/2": [-178, -130, -129, -43, 95, 95, 95, 102, 108, 108, 109, 110, 111, 112, 152, 184, 200, 208, 213, 220, 221, 235, 258, 272, 273, 277, 288, 294, 320, 324, 340, 345, 348, 355, 384, 391, 412, 417, 421, 426, 434, 435, 438, 439, 476, 491, 514, 530, 663, 682, 697], "ζ = 1": [-203, -203, -155, -155, -154, -154, 29, 29, 52, 52, 58, 77, 95, 95, 105, 105, 139, 151, 173, 173, 177, 177, 184, 194, 194, 225, 255, 270, 270, 276, 276, 308, 308, 312, 327, 332, 332, 338, 450, 450, 451, 465, 465, 472, 472, 480, 502, 598, 618, 646, 651]}, "(ζ, ζ, 0)": {"ζ = 0": [-203, -175, -155, -155, -153, 0, 0, 0, 67, 67, 87, 87, 107, 107, 108, 114, 154, 165, 174, 175, 175, 181, 195, 195, 215, 229, 269, 269, 278, 278, 278, 308, 308, 312, 327, 331, 331, 338, 450, 450, 461, 462, 464, 464, 466, 472, 510, 592, 631, 632, 643], "ζ = 1/4": [-51, 77, 89, 98, 98, 102, 102, 110, 112, 115, 121, 128, 128, 197, 201, 204, 205, 214, 231, 231, 240, 241, 241, 256, 256, 258, 259, 266, 278, 294, 332, 347, 355, 361, 368, 380, 397, 404, 430, 433, 442, 444, 451, 459, 465, 492, 494, 499, 687, 698, 704], "ζ = 1/2": [51, 103, 106, 112, 112, 115, 120, 121, 127, 129, 130, 133, 134, 184, 194, 196, 196, 202, 210, 212, 236, 242, 246, 273, 275, 336, 357, 361, 366, 377, 377, 392, 392, 395, 398, 416, 416, 417, 417, 419, 422, 437, 437, 443, 443, 446, 463, 475, 718, 730, 738]}, "(0, 0, ζ)": {"ζ = 0": [-203, -203, -155, -155, -153, -153, 0, 0, 0, 67, 67, 87, 87, 107, 107, 108, 127, 154, 174, 174, 175, 175, 191, 195, 195, 215, 259, 269, 269, 278, 278, 308, 308, 312, 327, 331, 331, 338, 450, 450, 461, 464, 464, 465, 472, 472, 509, 592, 625, 643, 652], "ζ = 1/2": [-203, -203, -155, -155, -154, -154, 18, 18, 34, 60, 60, 91, 91, 95, 106, 106, 134, 153, 174, 174, 177, 177, 187, 195, 195, 220, 257, 270, 270, 277, 277, 308, 308, 312, 327, 332, 332, 338, 450, 450, 454, 464, 464, 472, 472, 474, 506, 595, 622, 645, 652], "ζ = 1": [-203, -203, -155, -155, -154, -154, 29, 29, 52, 52, 58, 77, 95, 95, 105, 105, 139, 151, 173, 173, 177, 177, 184, 194, 194, 225, 255, 270, 270, 276, 276, 308, 308, 312, 327, 332, 332, 338, 450, 450, 451, 465, 465, 472, 472, 480, 502, 598, 618, 646, 651]}}, "density_of_states": {"bin_width_cm-1": 40, "percent_of_modes": [1, 2, 16, 5, 5, 11, 9, 5, 7, 6, 9, 9, 4, 1, 0, 0, 2, 3, 1], "percent_imaginary": 3.9}, "mean_frequency_cm-1": null, "zero_point_energy_meV_per_atom": null, "vibrational_entropy_J_per_K_mol_atoms": null, "isochoric_heat_capacity_J_per_K_mol_atoms": null}, "structure": {"cell": {"a": 4.002, "c": 29.332}, "sites": [["Ba", "4e", 0, 0, 0.2987], ["Ba", "4e", 0, 0, 0.4325], ["Ti", "2a", 0, 0, 0], ["Ti", "4e", 0, 0, 0.1373], ["O", "4c", 0, 0.5, 0], ["O", "4e", 0, 0, 0.0679], ["O", "4e", 0, 0, 0.2033], ["O", "8g", 0, 0.5, 0.1369]], "relaxed_in": "r²SCAN", "starting_structure": "a guess, made by putting other elements into another crystal's structure, and relaxing or resizing it with learned potentials"}, "ground_state": {"method": "r²SCAN", "program": "our DFT code", "energy_above_hull_meV_per_atom": 7, "magnetic_order": "none"}, "notes_on_the_results": {"notes": ["There are imaginary modes at 8 of the 10 wavevectors that were calculated. The lowest calculated mode is 203i cm⁻¹ at Γ. It has 52% of its kinetic energy on Ti and 48% on O, and moves the atoms mostly perpendicular to c. So the crystal would distort at 0 K, unless zero-point motion prevents it. Heat can make such a structure stable, which harmonic phonons can't show.", "The sums over the modes don't count as values, since they need every mode to be real. With every imaginary mode, which is 3.9% of all, taken as a real one of the same size, the sums over the zone give a mean frequency of 292 cm⁻¹, a zero-point energy of 54.3 meV per atom, and at 298 K an entropy of 23.7 and a heat capacity of 20.6 J/(K·mol of atoms). The lowest gap in the spectrum runs from 598 to 618 cm⁻¹."]}, "run_times": {"this_property": ["Our DFT code, r²SCAN single point (17 atoms, 256 k-points): 31 s on 4 vCPUs (Intel Xeon).", "Our DFT code, r²SCAN single point, 104 runs: from 13 s (17 atoms, 256 k-points) to 3.2 min (68 atoms, 64 k-points) on 16 vCPUs, summing to 2.2 h.", "Our DFT code, r²SCAN DFPT permittivity and Born charges with their ground state (17 atoms, 81 k-points, further k-points of its own for the field's response): 22 s on 16 vCPUs (AMD EPYC).", "phonopy, phonon spectrum and thermal properties from given force constants (17 atoms): 12 s on 4 vCPUs (Intel Xeon).", "phonopy, phonon density of states from given force constants (17 atoms): 4 s on 4 vCPUs (AMD EPYC).", "phonopy, phonon dispersion from given force constants (17 atoms): 2 s on 4 vCPUs (AMD EPYC).", "Together these used 35 vCPU-hours."]}}